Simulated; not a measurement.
{"material": "amorphous Si₄₄Ta₃₂Y₂₄ oxide", "family": "silicate, aluminate and oxynitride glasses", "design": {"Al": 0, "Mg": 0, "Sr": 0, "La": 0, "Y": 24, "Sc": 0, "Ta": 32, "Ti": 0, "nitrogen": 0}, "nominal_atomic_percent": {"Si": 14.47, "Ta": 10.53, "Y": 7.89, "O": 67.11}, "method": "One small cell of this glass, which a learned potential quenched from the melt. r²SCAN in the DFT code relaxed the atoms without spin, in a cell whose volume the potential had set, and HSE06 was run on the result. A gap lies between a cell's highest filled and lowest empty levels at Γ, so tail and defect states count. The formation energy is from the elements' crystals and O₂ and N₂ molecules, with no correction. The quench is many orders of magnitude faster than any real melt's, and the glass has no hydrogen or pores, so a deposited film may be denser or lighter. This composition may crystallise or unmix when it is really melted.", "check_against_measurements": "None of these values has been checked against measurements.", "atoms_in_the_cell": {"O": 53, "Si": 12, "Ta": 8, "Y": 6}, "shows_crystalline_order": false, "formation_energy_ev_per_atom": -3.109, "r2scan_gap_ev": 4.045, "hse06_gap_ev": 5.137, "relaxation": {"converged": true, "steps": 9, "energy_change_ev": -0.241, "largest_force_left_ev_per_angstrom": 0.035}, "structure_from_the_learned_potential": {"cubic_cell_side_angstrom": 10.418, "positions_angstrom": {"O": [[5.193, 7.127, 9.124], [3.742, 3.186, 5.017], [8.596, 9.607, 5.859], [7.371, 5.453, 9.297], [6.137, 10.37, 9.627], [6.075, 3.617, 5.912], [8.993, 7.965, 2.012], [1.393, 0.96, 9.537], [4.039, 9.49, 1.375], [6.882, 9.233, 2.522], [8.503, 9.943, 0.393], [2.782, 5.921, 8.589], [5.259, 1.105, 4.194], [5.607, 1.096, 1.68], [9.129, 0.176, 2.911], [9.605, 5.584, 0.891], [9.211, 3.758, 8.861], [3.654, 0.583, 6.48], [8.46, 10.346, 8.317], [2.438, 4.563, 2.501], [2.508, 8.86, 9.547], [6.435, 6.769, 0.98], [9.787, 4.121, 5.055], [0.954, 9.93, 1.244], [1.493, 10.25, 7.277], [9.19, 7.032, 5.03], [10.012, 8.011, 7.401], [3.239, 6.606, 1.042], [3.944, 2.766, 7.606], [10.103, 3.212, 2.22], [0.69, 5.053, 7.335], [5.258, 8.083, 4.036], [1.388, 1.046, 4.707], [9.121, 1.788, 6.646], [8.598, 5.138, 6.792], [0.039, 7.587, 10.152], [6.604, 0.937, 6.573], [7.047, 5.83, 5.051], [0.974, 6.887, 2.233], [4.505, 5.923, 5.649], [3.002, 6.825, 3.719], [1.308, 2.682, 7.287], [8.541, 5.226, 3.226], [3.335, 9.827, 3.831], [7.906, 3.794, 0.912], [4.687, 3.314, 0.559], [6.801, 2.703, 9.285], [0.619, 8.831, 5.069], [3.792, 1.059, 9.579], [5.472, 4.809, 3.403], [2.65, 1.541, 1.834], [7.576, 8.04, 9.28], [3.262, 8.244, 5.937]], "Si": [[10.161, 7.083, 1.243], [4.009, 7.35, 4.844], [8.149, 0.486, 6.761], [8.709, 5.429, 5.085], [7.812, 3.888, 9.709], [2.412, 6.138, 2.401], [6.605, 6.815, 9.84], [9.087, 4.373, 1.917], [5.692, 4.905, 4.999], [7.548, 9.677, 9.514], [8.421, 9.544, 1.998], [9.692, 8.362, 5.838]], "Ta": [[5.452, 1.774, 10.331], [2.52, 1.365, 7.973], [3.398, 7.2, 9.7], [2.573, 0.106, 0.626], [2.167, 9.91, 5.372], [9.892, 3.551, 6.908], [5.009, 1.963, 5.925], [5.05, 9.999, 2.957]], "Y": [[2.78, 4.531, 6.847], [0.487, 1.348, 2.779], [4.016, 3.192, 2.7], [9.63, 6.156, 8.536], [0.284, 9.483, 9.025], [6.924, 6.884, 2.987]]}}, "structure_relaxed_by_dft": {"cubic_cell_side_angstrom": 10.418, "positions_angstrom": {"O": [[5.19, 7.112, 9.119], [3.724, 3.143, 5.008], [8.596, 9.599, 5.85], [7.371, 5.442, 9.29], [6.161, 10.363, 9.716], [6.075, 3.628, 5.883], [8.997, 7.956, 2.013], [1.402, 1.006, 9.544], [4.037, 9.47, 1.405], [6.879, 9.244, 2.462], [8.564, 9.914, 0.366], [2.722, 5.993, 8.562], [5.276, 1.084, 4.209], [5.503, 1.168, 1.713], [9.135, 0.165, 2.883], [9.607, 5.596, 0.876], [9.197, 3.757, 8.842], [3.621, 0.602, 6.46], [8.448, 10.291, 8.313], [2.449, 4.555, 2.498], [2.531, 8.877, 9.564], [6.408, 6.687, 0.982], [9.696, 4.075, 5.082], [0.94, 9.953, 1.168], [1.481, 10.267, 7.301], [9.239, 7.028, 5.039], [9.998, 8.013, 7.443], [3.212, 6.59, 1.004], [3.957, 2.759, 7.606], [10.103, 3.251, 2.243], [0.704, 5.013, 7.306], [5.267, 8.101, 4.037], [1.386, 0.987, 4.656], [9.114, 1.765, 6.678], [8.63, 5.164, 6.807], [0.075, 7.598, 10.165], [6.6, 0.946, 6.581], [7.057, 5.869, 5.064], [0.976, 6.878, 2.25], [4.516, 5.918, 5.636], [3.037, 6.819, 3.691], [1.336, 2.669, 7.22], [8.541, 5.259, 3.224], [3.359, 9.846, 3.854], [7.914, 3.795, 0.913], [4.665, 3.343, 0.511], [6.803, 2.688, 9.306], [0.635, 8.821, 5.131], [3.803, 1.043, 9.569], [5.477, 4.82, 3.408], [2.618, 1.529, 1.833], [7.579, 8.011, 9.323], [3.257, 8.224, 5.925]], "Si": [[10.175, 7.085, 1.248], [4.02, 7.35, 4.84], [8.132, 0.468, 6.769], [8.699, 5.455, 5.102], [7.802, 3.881, 9.71], [2.415, 6.126, 2.383], [6.6, 6.791, 9.848], [9.084, 4.396, 1.92], [5.722, 4.93, 4.994], [7.54, 9.654, 9.527], [8.426, 9.535, 1.973], [9.7, 8.361, 5.873]], "Ta": [[5.419, 1.795, 10.341], [2.508, 1.382, 7.976], [3.397, 7.213, 9.689], [2.587, 0.117, 0.627], [2.166, 9.915, 5.413], [9.874, 3.544, 6.908], [4.985, 1.982, 5.899], [5.026, 9.985, 2.972]], "Y": [[2.808, 4.512, 6.828], [0.472, 1.361, 2.748], [4.069, 3.195, 2.668], [9.686, 6.15, 8.564], [0.27, 9.533, 9.103], [6.933, 6.909, 2.967]]}}, "run_times": ["a learned potential's quench at 7 K/ps in LAMMPS, 4 melts to a run, 4 runs (401 to 402 atoms): 2,832 to 3,057 s each on 4 vCPUs (Intel Xeon).", "a learned potential's quench of 6 small cells in LAMMPS (79 atoms): 231 s on 4 vCPUs (AMD EPYC).", "r²SCAN relaxation, 6 runs (79 to 82 atoms): 36 to 106 s each on 16 vCPUs (AMD EPYC, Intel Xeon).", "r²SCAN single point, 6 runs (79 to 82 atoms): 6 to 12 s each on 16 vCPUs (AMD EPYC, Intel Xeon).", "HSE06 single point, 6 runs (79 to 82 atoms): 13 to 53 s each on 16 vCPUs (AMD EPYC, Intel Xeon)."]}